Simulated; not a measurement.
{"formula": "BaAg4S3", "space_group": "Cmcm", "property": "band gap", "method": {"name": "HSE06, without phonons or spin–orbit coupling, but for the values that name the coupling", "program": "dft", "known_error": "In our tests on 80 compounds of Cu or Ag, HSE06 missed the measured gap by 0.35 eV on average, and was usually too narrow."}, "structure": {"cell": {"a": 4.302, "b": 14.518, "c": 11.358}, "sites": [["Ag", "8f", 0, 0.0036, 0.128], ["Ag", "8f", 0, 0.3897, 0.5222], ["Ba", "4c", 0, 0.2553, 0.25], ["S", "4c", 0, 0.5825, 0.25], ["S", "8f", 0, 0.1606, 0.5687]], "relaxed_in": "r²SCAN", "starting_structure": "a guess, made by putting other elements into another crystal's structure, and relaxing or resizing it with learned potentials"}, "values": {"band_gap_eV": 1.1, "gap_type": "direct", "valence_top_at": "Γ", "conduction_bottom_at": "Γ", "least_direct_gap_eV": 1.1, "band_gap_with_spin_orbit_eV": 1.09}, "ground_state": {"method": "r²SCAN", "program": "dft", "energy_above_hull_meV_per_atom": 33, "band_gap_eV": 0.62, "magnetic_order": "none"}, "notes_on_the_results": {"notes": ["The gap with spin–orbit coupling is HSE06's, less the 0.01 eV that the coupling takes from the gap in r²SCAN on this structure."]}, "run_times": {"this_property": ["HSE06 single point with band energies (16 atoms, 81 k-points, bands at 3 k-points): 45 s on 32 vCPUs (AMD EPYC).", "HSE06 single point (16 atoms, 81 k-points): 89 s on 32 vCPUs (AMD EPYC).", "r²SCAN+SOC single point with band energies (16 atoms, 81 k-points, with a search for the band edges over many further k-points): 32 s on 16 vCPUs (AMD EPYC).", "Together these used 80 vCPU-minutes.", "Of these, the runs added for a study of the band edges with spin–orbit coupling (methods run: r²SCAN+SOC) used 8.5 vCPU-minutes.", "A calculation may also rest on runs that weren't added for it."]}}